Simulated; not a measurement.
{"material": "F-43m BN(110) on P-3m1 SrZn₂As₂(0001)", "family": "junctions of semiconductors and insulators", "design": {"substrate": "SrZn2As2", "film": "BN F-43m", "fit": 1}, "method": "One abrupt interface between two stoichiometric slabs in vacuum, at 0 K, with the film strained to the substrate. Indices are on the axes of each space group's standard setting. Each crystal was relaxed beforehand in r²SCAN+rVV10 in VASP. The learned potential PET-MAD ranked its faces and endings, and with D3 chose the arrangement, and but for magnetic metals and some other magnets set the film's thinning and inner displacements and each slab's far face, which DFT holds as they are. r²SCAN+rVV10 in our DFT code (PAW, 480 eV, dipole correction) relaxed up to 6 Å on each side of the interface, and the same atoms of each slab alone, for up to three pairs of endings. The values are those of the pair with the highest work of separation less the cost of its two cuts, which is the potential's less what the bare slabs gain in DFT. Band edges are those of the unstrained bulk crystals in HSE06, plus any spin–orbit shift from r²SCAN in VASP, lined up by the atoms' potentials in each slab's middle, and followed to the interface along any field there.", "check_against_measurements": {"summary": "The valence offsets were compared with published measurements on 103 pairs, whatever face was measured, and the conduction offsets on 40, many of them derived from measured gaps. They were 0.91 and 0.93 eV off (root mean square). Half of the valence offsets were within 0.38 eV, but 19 missed by over 1 eV, and the worst by 3.9 eV. Sorted afterwards, those with a face that is said to be made neutral by a partly filled plane, or with a warning of a field, did no better than predicting no change, and those with a gap of over 6 eV were about 1.2 eV off. The work and the dipole are unchecked. About a fifth of the library was added after this comparison: most of its magnets, ordered alloys and semimetals, every crystal of over 24 atoms, and those with Pr, Nd or a noble gas.", "properties": {"valence offset": {"bar": "missed, with a mean error in a change of 0.92 eV, against a bar of 0.35 and 1.76 for predicting no change", "least_change_taken_as_resolved": "0.95 eV"}, "conduction offset": {"bar": "missed, with a mean error in a change of 0.70 eV, against a bar of 0.35 and 1.42 for predicting no change", "least_change_taken_as_resolved": "0.95 eV"}}}, "known_limit": "Our DFT code often warns that a k-mesh, which is shifted off Γ, lacks the crystal's symmetry. For 107 bulk crystals with that warning, the HSE06 gaps were within 0.1 eV of VASP's. Its effect on the slabs is untested.", "warnings": ["Nothing tests how far the two crystals would react in time, or whether this interface could be grown. Other faces, endings or oxygen contents can give very different values."], "substrate": {"formula": "SrZn2As2", "space_group": "P-3m1", "lattice_lengths_A": [4.202, 4.202, 7.247], "face": "(0001)", "cells_in_the_ending": 1, "outer_planes_before_relaxing": "Zn, As at 0.7 Å, Sr at 2.7 Å", "on_the_relaxed_bare_face": "each element's outermost atom lies at a depth of 0.0 Å for Zn, 0.4 Å for As and 2.5 Å for Sr", "hse06_gap_eV": 1.09, "r2scan_rvv10_gap_without_spin_orbit_coupling_eV": 0.73, "spin_orbit_coupling_included": true, "bare_ionisation_energy_eV": 4.71, "bare_electron_affinity_eV": 3.63}, "film": {"formula": "BN", "space_group": "F-43m", "lattice_lengths_A": [3.611, 3.611, 3.611], "face": "(110)", "cells_in_the_ending": 1, "outer_planes_before_relaxing": "BN, BN at 1.3 Å, BN at 2.6 Å", "on_the_relaxed_bare_face": "each element's outermost atom lies at a depth of 0.0 Å for N and 0.2 Å for B", "note": "The lattice lengths are the unstrained crystal's, and the bare levels the strained film's.", "hse06_gap_eV": 5.79, "r2scan_rvv10_gap_without_spin_orbit_coupling_eV": 4.96, "spin_orbit_coupling_included": false, "bare_ionisation_energy_eV": 8.02, "bare_electron_affinity_eV": 2.22}, "fit": "8 cells of BN(110) on 5 of SrZn₂As₂(0001), with [001] along [1-100], in 76.5 Å² and 276 atoms; the film is strained by +2.9% and +0.8% in the plane and −0.1% along its normal", "values": {"valence_offset_eV": -3.18, "conduction_offset_eV": 1.53, "work_of_separation_J_per_m2": 0.76, "shortest_distance_across_A": 2.1, "interface_dipole_eV": 0.13, "alignment": "straddling (type I), with the lower conduction edge in SrZn₂As₂ and the higher valence edge in SrZn₂As₂"}, "standard_errors": {}, "definitions": {"valence_offset_eV": "The film's valence edge less the substrate's.", "conduction_offset_eV": "The film's conduction edge less the substrate's.", "work_of_separation_J_per_m2": "The energy to part the interface into two relaxed slabs, with the film still strained.", "shortest_distance_across_A": "The shortest distance between an atom of the substrate and one of the film.", "interface_dipole_eV": "How far joining raises the film's levels against the substrate's, from where a common vacuum level puts them."}, "search": ["the learned potential PET-MAD, with D3's dispersion, relaxed 32 placings, and has a work of separation of 0.77 J/m² for this one", "SrZn₂As₂ ends, before relaxing and in one cell of its face, in Zn, As at 0.7 Å, Sr at 2.7 Å", "BN ends, before relaxing and in one cell of its face, in BN, BN at 1.3 Å, BN at 2.6 Å"], "other_endings": [], "bonding": "shortest distance across 2.10 Å (N–Zn, the film's atom first); contacts within 1.17 times their covalent radii and 0.7 Å of both atoms' shortest: N–Zn 3.9 per nm² at 2.10–2.17 Å", "structure": {"cell_A": [[0.0, 7.278, 0.0], [-10.506, -3.639, 0.0], [0.0, 0.0, 56.0]], "symbols": "Zn As Sr As Zn Zn As Sr As Zn Zn As Sr As Zn Zn As Sr As Zn Zn As Sr As Zn Zn As Sr As Zn Zn As Sr As Zn Zn As Sr As Zn Zn As Sr As Zn Zn As Sr As Zn Zn As Sr As Zn Zn As Sr As Zn Zn As Sr As Zn Zn As Sr As Zn Zn As Sr As Zn Zn As Sr As Zn Zn As Sr As Zn Zn As Sr As Zn Zn As Sr As Zn Zn As Sr As Zn B N B N B N B N B N B N B N B N B N B N B N B N B N B N B N B N B N B N B N B N B N B N B N B N B N B N B N B N B N B N B N B N B N B N B N B N B N B N B N B N B N B N B N B N B N B N B N B N B N B N B N B N B N B N B N B N B N B N B N B N B N B N B N B N B N B N B N B N B N B N B N B N B N B N B N B N B N B N B N B N B N B N B N B N B N B N B N B N", "substrate_atoms": 100, "positions_from_the_learned_potential_A": [[-6.3, 1.21, 7.19], [-8.41, 2.43, 7.54], [-8.4, 0.0, 9.65], [-6.3, 1.21, 11.62], [-8.4, 2.43, 12.34], [-6.3, 1.21, 14.21], [-8.4, 2.43, 14.93], [-8.4, 0.0, 16.9], [-6.3, 1.21, 18.87], [-8.4, 2.43, 19.59], [-6.3, 1.21, 21.45], [-8.4, 2.43, 22.17], [-8.4, 0.0, 24.14], [-6.3, 1.21, 26.11], [-8.4, 2.43, 26.83], [-6.3, 1.21, 28.7], [-8.4, 2.42, 29.39], [-8.4, -0.01, 31.47], [-6.31, 1.22, 33.41], [-8.42, 2.44, 34.05], [-2.1, 1.21, 7.19], [-4.21, 2.43, 7.54], [-4.2, 0.0, 9.65], [-2.1, 1.21, 11.62], [-4.2, 2.43, 12.34], [-2.1, 1.21, 14.21], [-4.2, 2.43, 14.93], [-4.2, 0.0, 16.9], [-2.1, 1.21, 18.87], [-4.2, 2.43, 19.59], [-2.1, 1.21, 21.45], [-4.2, 2.43, 22.17], [-4.2, 0.0, 24.14], [-2.1, 1.21, 26.11], [-4.2, 2.43, 26.83], [-2.1, 1.21, 28.7], [-4.21, 2.43, 29.39], [-4.23, 0.0, 31.42], [-2.09, 1.17, 33.32], [-4.12, 2.42, 33.96], [-4.2, 4.85, 7.19], [-6.31, -1.21, 7.54], [-6.3, 3.64, 9.65], [-4.2, 4.85, 11.62], [-6.3, -1.21, 12.34], [-4.2, 4.85, 14.21], [-6.3, -1.21, 14.93], [-6.3, 3.64, 16.9], [-4.2, 4.85, 18.87], [-6.3, -1.21, 19.59], [-4.2, 4.85, 21.45], [-6.3, -1.21, 22.17], [-6.3, 3.64, 24.14], [-4.2, 4.85, 26.11], [-6.3, -1.21, 26.83], [-4.2, 4.85, 28.7], [-6.31, -1.22, 29.39], [-6.34, 3.63, 31.45], [-4.21, 4.82, 33.33], [-6.23, -1.21, 34.04], [-8.41, -2.43, 7.19], [-0.0, 2.43, 7.54], [-10.51, -3.64, 9.65], [-8.4, -2.43, 11.62], [-10.51, -1.21, 12.34], [-8.4, -2.43, 14.21], [-10.51, -1.21, 14.93], [0.0, 0.0, 16.9], [-8.4, -2.43, 18.87], [-10.51, -1.21, 19.59], [-8.4, -2.43, 21.45], [-10.51, -1.21, 22.17], [0.0, 0.0, 24.14], [-8.4, -2.43, 26.11], [-10.51, -1.21, 26.83], [-8.4, -2.43, 28.7], [-10.5, -1.22, 29.39], [-10.47, 3.64, 31.44], [-8.4, -2.41, 33.43], [-0.09, 2.42, 34.02], [-0.0, 4.85, 7.19], [-2.1, 6.06, 7.54], [-2.1, 3.64, 9.65], [-0.0, 4.85, 11.62], [-2.1, 6.07, 12.34], [-0.0, 4.85, 14.21], [-2.1, 6.07, 14.93], [-2.1, 3.64, 16.9], [-0.0, 4.85, 18.87], [-2.1, 6.07, 19.59], [-0.0, 4.85, 21.45], [-2.1, 6.07, 22.17], [-2.1, 3.64, 24.14], [-0.0, 4.85, 26.11], [-2.1, 6.07, 26.83], [-0.0, 4.85, 28.7], [-2.1, 6.07, 29.39], [-2.09, 3.64, 31.41], [-10.5, 1.21, 33.39], [-2.15, 6.05, 33.92], [-9.79, 3.71, 48.6], [-0.6, 6.7, 48.81], [-0.6, 5.72, 47.61], [-9.79, 1.2, 47.59], [-9.79, 0.26, 46.26], [-0.6, 6.63, 46.28], [-0.6, 5.72, 45.01], [-9.79, 1.17, 45.01], [-9.79, -3.38, 43.74], [-0.6, 6.63, 43.74], [-0.6, 5.72, 42.46], [-9.79, 1.17, 42.46], [-9.79, 0.26, 41.19], [-0.6, 6.63, 41.19], [-0.6, 5.72, 39.91], [-9.79, 1.17, 39.91], [-9.79, 0.26, 38.67], [-0.6, 6.64, 38.65], [-0.6, 5.74, 37.34], [-9.8, 1.22, 37.34], [-9.77, 0.13, 36.31], [-0.6, 6.73, 36.13], [-9.79, 0.07, 48.6], [-0.6, 3.06, 48.81], [-0.6, 2.08, 47.61], [-9.79, -2.44, 47.59], [-9.79, -3.38, 46.26], [-0.6, 2.99, 46.28], [-0.6, 2.08, 45.01], [-9.79, -2.47, 45.01], [-9.79, 0.26, 43.74], [-0.6, 2.99, 43.74], [-0.6, 2.08, 42.46], [-9.79, -2.47, 42.46], [-9.79, -3.38, 41.19], [-0.6, 2.99, 41.19], [-0.6, 2.08, 39.91], [-9.79, -2.47, 39.91], [-9.79, -3.38, 38.68], [-0.6, 3.0, 38.64], [-0.59, 2.09, 37.35], [-9.78, -2.43, 37.33], [-9.8, 3.74, 36.32], [-0.58, 3.05, 36.1], [-1.91, 0.07, 48.6], [-3.22, -0.58, 48.81], [-3.22, 5.72, 47.61], [-1.91, 4.84, 47.59], [-1.91, 3.9, 46.26], [-3.22, -0.65, 46.28], [-3.22, 5.72, 45.01], [-1.91, 4.81, 45.01], [-1.91, 0.26, 43.74], [-3.22, -0.65, 43.74], [-3.22, 5.72, 42.46], [-1.91, 4.81, 42.46], [-1.91, 3.9, 41.19], [-3.22, -0.65, 41.19], [-3.22, 5.72, 39.91], [-1.91, 4.81, 39.91], [-1.91, 3.9, 38.67], [-3.22, -0.65, 38.64], [-3.22, 5.73, 37.34], [-1.91, 4.84, 37.32], [-1.92, 3.72, 36.32], [-3.21, -0.57, 36.11], [-1.91, 3.71, 48.6], [-3.22, 3.06, 48.81], [-3.22, 2.08, 47.61], [-1.91, 1.2, 47.59], [-1.91, 0.26, 46.26], [-3.22, 2.99, 46.28], [-3.22, 2.08, 45.01], [-1.91, 1.17, 45.01], [-1.91, 3.9, 43.74], [-3.22, 2.99, 43.74], [-3.22, 2.08, 42.46], [-1.91, 1.17, 42.46], [-1.91, 0.26, 41.19], [-3.22, 2.99, 41.19], [-3.22, 2.08, 39.91], [-1.91, 1.17, 39.91], [-1.91, 0.27, 38.67], [-3.23, 2.99, 38.64], [-3.23, 2.09, 37.35], [-1.92, 1.22, 37.34], [-1.91, 0.13, 36.31], [-3.24, 3.07, 36.11], [-4.54, 0.07, 48.6], [-5.85, -0.58, 48.81], [-5.85, -1.56, 47.61], [-4.54, 4.84, 47.59], [-4.54, 3.9, 46.26], [-5.85, -0.65, 46.28], [-5.85, -1.56, 45.01], [-4.54, 4.81, 45.01], [-4.54, 0.26, 43.74], [-5.85, -0.65, 43.74], [-5.85, -1.56, 42.46], [-4.54, 4.81, 42.46], [-4.54, 3.9, 41.19], [-5.85, -0.65, 41.19], [-5.85, -1.56, 39.91], [-4.54, 4.81, 39.91], [-4.53, 3.9, 38.67], [-5.85, -0.65, 38.64], [-5.85, -1.56, 37.36], [-4.53, 4.85, 37.34], [-4.55, 3.77, 36.31], [-5.86, -0.6, 36.12], [-4.54, 3.71, 48.6], [-5.85, 3.06, 48.81], [-5.85, 2.08, 47.61], [-4.54, 1.2, 47.59], [-4.54, 0.26, 46.26], [-5.85, 2.99, 46.28], [-5.85, 2.08, 45.01], [-4.54, 1.17, 45.01], [-4.54, 3.9, 43.74], [-5.85, 2.99, 43.74], [-5.85, 2.08, 42.46], [-4.54, 1.17, 42.46], [-4.54, 0.26, 41.19], [-5.85, 2.99, 41.19], [-5.85, 2.08, 39.91], [-4.54, 1.17, 39.91], [-4.54, 0.25, 38.67], [-5.85, 3.0, 38.64], [-5.85, 2.1, 37.34], [-4.54, 1.2, 37.32], [-4.53, 0.08, 36.31], [-5.85, 3.09, 36.15], [-7.16, 0.07, 48.6], [-8.48, -0.58, 48.81], [-8.48, -1.56, 47.61], [-7.16, -2.44, 47.59], [-7.16, 3.9, 46.26], [-8.48, -0.65, 46.28], [-8.48, -1.56, 45.01], [-7.16, -2.47, 45.01], [-7.16, 0.26, 43.74], [-8.48, -0.65, 43.74], [-8.48, -1.56, 42.46], [-7.16, -2.47, 42.46], [-7.16, 3.9, 41.19], [-8.48, -0.65, 41.19], [-8.48, -1.56, 39.91], [-7.16, -2.47, 39.91], [-7.16, 3.9, 38.67], [-8.48, -0.64, 38.65], [-8.47, -1.54, 37.34], [-7.17, -2.43, 37.33], [-7.15, 3.74, 36.32], [-8.47, -0.54, 36.15], [-7.16, 3.71, 48.6], [-8.48, 3.06, 48.81], [-8.48, 2.08, 47.61], [-7.16, 1.2, 47.59], [-7.16, 0.26, 46.26], [-8.48, 2.99, 46.28], [-8.48, 2.08, 45.01], [-7.16, 1.17, 45.01], [-7.16, 3.9, 43.74], [-8.48, 2.99, 43.74], [-8.48, 2.08, 42.46], [-7.16, 1.17, 42.46], [-7.16, 0.26, 41.19], [-8.48, 2.99, 41.19], [-8.48, 2.08, 39.91], [-7.16, 1.17, 39.91], [-7.16, 0.26, 38.67], [-8.48, 3.0, 38.64], [-8.48, 2.08, 37.36], [-7.15, 1.22, 37.33], [-7.17, 0.11, 36.31], [-8.48, 3.04, 36.11]], "relaxed_positions_A": [[-6.3, 1.21, 7.19], [-8.41, 2.43, 7.54], [-8.4, 0.0, 9.65], [-6.3, 1.21, 11.62], [-8.4, 2.43, 12.34], [-6.3, 1.21, 14.21], [-8.4, 2.43, 14.93], [-8.4, 0.0, 16.9], [-6.3, 1.21, 18.87], [-8.4, 2.43, 19.59], [-6.3, 1.21, 21.45], [-8.4, 2.43, 22.17], [-8.4, 0.0, 24.14], [-6.3, 1.21, 26.11], [-8.4, 2.43, 26.83], [-6.3, 1.21, 28.7], [-8.4, 2.43, 29.39], [-8.4, 0.01, 31.33], [-6.34, 1.22, 33.3], [-8.41, 2.45, 33.95], [-2.1, 1.21, 7.19], [-4.21, 2.43, 7.54], [-4.2, 0.0, 9.65], [-2.1, 1.21, 11.62], [-4.2, 2.43, 12.34], [-2.1, 1.21, 14.21], [-4.2, 2.43, 14.93], [-4.2, 0.0, 16.9], [-2.1, 1.21, 18.87], [-4.2, 2.43, 19.59], [-2.1, 1.21, 21.45], [-4.2, 2.43, 22.17], [-4.2, 0.0, 24.14], [-2.1, 1.21, 26.11], [-4.2, 2.43, 26.83], [-2.1, 1.21, 28.7], [-4.2, 2.42, 29.44], [-4.22, -0.02, 31.42], [-2.05, 1.13, 33.59], [-4.18, 2.33, 33.91], [-4.2, 4.85, 7.19], [-6.31, -1.21, 7.54], [-6.3, 3.64, 9.65], [-4.2, 4.85, 11.62], [-6.3, -1.21, 12.34], [-4.2, 4.85, 14.21], [-6.3, -1.21, 14.93], [-6.3, 3.64, 16.9], [-4.2, 4.85, 18.87], [-6.3, -1.21, 19.59], [-4.2, 4.85, 21.45], [-6.3, -1.21, 22.17], [-6.3, 3.64, 24.14], [-4.2, 4.85, 26.11], [-6.3, -1.21, 26.83], [-4.2, 4.85, 28.7], [-6.29, -1.22, 29.41], [-6.33, 3.64, 31.37], [-4.27, 4.78, 33.57], [-6.33, -1.18, 33.95], [-8.41, -2.43, 7.19], [-0.0, 2.43, 7.54], [-10.51, -3.64, 9.65], [-8.4, -2.43, 11.62], [-10.51, -1.21, 12.34], [-8.4, -2.43, 14.21], [-10.51, -1.21, 14.93], [0.0, 0.0, 16.9], [-8.4, -2.43, 18.87], [-10.51, -1.21, 19.59], [-8.4, -2.43, 21.45], [-10.51, -1.21, 22.17], [0.0, 0.0, 24.14], [-8.4, -2.43, 26.11], [-10.51, -1.21, 26.83], [-8.4, -2.43, 28.7], [-10.52, -1.22, 29.41], [-10.48, 3.64, 31.38], [-8.41, -2.39, 33.31], [0.01, 2.44, 33.94], [-0.0, 4.85, 7.19], [-2.1, 6.06, 7.54], [-2.1, 3.64, 9.65], [0.0, 4.85, 11.62], [-2.1, 6.07, 12.34], [0.0, 4.85, 14.21], [-2.1, 6.07, 14.93], [-2.1, 3.64, 16.9], [0.0, 4.85, 18.87], [-2.1, 6.07, 19.59], [0.0, 4.85, 21.45], [-2.1, 6.07, 22.17], [-2.1, 3.64, 24.14], [0.0, 4.85, 26.11], [-2.1, 6.07, 26.83], [0.0, 4.85, 28.7], [-2.11, 6.06, 29.44], [-2.09, 3.61, 31.42], [-10.46, 1.21, 33.31], [-2.11, 5.95, 33.89], [-9.78, 3.87, 48.37], [-0.58, 6.87, 48.58], [-0.58, 5.88, 47.38], [-9.78, 1.36, 47.37], [-9.78, 0.42, 46.04], [-0.58, 6.79, 46.05], [-0.58, 5.89, 44.79], [-9.78, 1.34, 44.79], [-9.78, -3.21, 43.52], [-0.58, 6.8, 43.52], [-0.58, 5.89, 42.24], [-9.78, 1.34, 42.24], [-9.78, 0.43, 40.96], [-0.58, 6.8, 40.96], [-0.58, 5.89, 39.69], [-9.78, 1.34, 39.69], [-9.78, 0.42, 38.43], [-0.59, 6.79, 38.42], [-0.59, 5.89, 37.1], [-9.78, 1.36, 37.13], [-9.76, 0.3, 36.06], [-0.58, 6.86, 35.91], [-9.78, 0.23, 48.37], [-0.58, 3.23, 48.58], [-0.58, 2.24, 47.38], [-9.78, -2.28, 47.37], [-9.78, -3.22, 46.04], [-0.58, 3.15, 46.05], [-0.58, 2.25, 44.79], [-9.78, -2.3, 44.79], [-9.78, 0.43, 43.52], [-0.58, 3.16, 43.52], [-0.58, 2.25, 42.24], [-9.78, -2.3, 42.24], [-9.78, -3.21, 40.96], [-0.58, 3.16, 40.96], [-0.58, 2.25, 39.69], [-9.78, -2.3, 39.69], [-9.78, -3.22, 38.43], [-0.58, 3.15, 38.43], [-0.59, 2.22, 37.13], [-9.77, -2.29, 37.12], [-9.79, 3.88, 36.07], [-0.56, 3.18, 35.91], [-1.9, 0.23, 48.37], [-3.21, -0.41, 48.58], [-3.21, 5.88, 47.38], [-1.9, 5.0, 47.37], [-1.9, 4.06, 46.04], [-3.21, -0.48, 46.05], [-3.21, 5.89, 44.79], [-1.9, 4.98, 44.79], [-1.9, 0.43, 43.52], [-3.21, -0.48, 43.52], [-3.21, 5.89, 42.24], [-1.9, 4.98, 42.24], [-1.9, 4.07, 40.96], [-3.21, -0.48, 40.96], [-3.21, 5.89, 39.69], [-1.9, 4.98, 39.69], [-1.9, 4.05, 38.43], [-3.21, -0.49, 38.42], [-3.22, 5.88, 37.1], [-1.89, 4.98, 37.1], [-1.9, 3.86, 36.08], [-3.21, -0.44, 35.9], [-1.9, 3.87, 48.37], [-3.21, 3.23, 48.58], [-3.21, 2.24, 47.38], [-1.9, 1.36, 47.37], [-1.9, 0.42, 46.04], [-3.21, 3.15, 46.05], [-3.21, 2.25, 44.79], [-1.9, 1.34, 44.79], [-1.9, 4.07, 43.52], [-3.21, 3.16, 43.52], [-3.21, 2.25, 42.24], [-1.9, 1.34, 42.24], [-1.9, 0.43, 40.96], [-3.21, 3.16, 40.96], [-3.21, 2.25, 39.69], [-1.9, 1.34, 39.69], [-1.9, 0.42, 38.41], [-3.21, 3.15, 38.42], [-3.2, 2.24, 37.11], [-1.9, 1.36, 37.12], [-1.9, 0.36, 35.91], [-3.21, 3.19, 35.9], [-4.52, 0.23, 48.37], [-5.84, -0.41, 48.58], [-5.84, -1.4, 47.38], [-4.52, 5.0, 47.37], [-4.52, 4.06, 46.04], [-5.84, -0.48, 46.05], [-5.84, -1.39, 44.79], [-4.52, 4.98, 44.79], [-4.52, 0.43, 43.52], [-5.84, -0.48, 43.52], [-5.84, -1.39, 42.24], [-4.52, 4.98, 42.24], [-4.52, 4.07, 40.96], [-5.84, -0.48, 40.96], [-5.84, -1.39, 39.69], [-4.52, 4.98, 39.69], [-4.52, 4.06, 38.41], [-5.84, -0.49, 38.42], [-5.84, -1.42, 37.12], [-4.52, 5.0, 37.12], [-4.52, 4.0, 35.91], [-5.86, -0.46, 35.91], [-4.52, 3.87, 48.37], [-5.84, 3.23, 48.58], [-5.84, 2.24, 47.38], [-4.52, 1.36, 47.37], [-4.52, 0.42, 46.04], [-5.84, 3.15, 46.05], [-5.84, 2.25, 44.79], [-4.52, 1.34, 44.79], [-4.52, 4.07, 43.52], [-5.84, 3.16, 43.52], [-5.84, 2.25, 42.24], [-4.52, 1.34, 42.24], [-4.52, 0.43, 40.96], [-5.84, 3.16, 40.96], [-5.84, 2.25, 39.69], [-4.52, 1.34, 39.69], [-4.52, 0.41, 38.43], [-5.83, 3.15, 38.42], [-5.83, 2.26, 37.1], [-4.52, 1.35, 37.11], [-4.52, 0.22, 36.08], [-5.84, 3.23, 35.91], [-7.15, 0.23, 48.37], [-8.46, -0.41, 48.58], [-8.46, -1.4, 47.38], [-7.15, -2.28, 47.37], [-7.15, 4.06, 46.04], [-8.46, -0.48, 46.05], [-8.46, -1.39, 44.79], [-7.15, -2.3, 44.79], [-7.15, 0.43, 43.52], [-8.46, -0.48, 43.52], [-8.46, -1.39, 42.24], [-7.15, -2.3, 42.24], [-7.15, 4.07, 40.96], [-8.46, -0.48, 40.96], [-8.46, -1.39, 39.69], [-7.15, -2.3, 39.69], [-7.15, 4.05, 38.43], [-8.46, -0.49, 38.43], [-8.47, -1.39, 37.1], [-7.16, -2.29, 37.12], [-7.13, 3.89, 36.07], [-8.46, -0.39, 35.93], [-7.15, 3.87, 48.37], [-8.46, 3.23, 48.58], [-8.46, 2.24, 47.38], [-7.15, 1.36, 47.37], [-7.15, 0.42, 46.04], [-8.46, 3.15, 46.05], [-8.46, 2.25, 44.79], [-7.15, 1.34, 44.79], [-7.15, 4.07, 43.52], [-8.46, 3.16, 43.52], [-8.46, 2.25, 42.24], [-7.15, 1.34, 42.24], [-7.15, 0.43, 40.96], [-8.46, 3.16, 40.96], [-8.46, 2.25, 39.69], [-7.15, 1.34, 39.69], [-7.15, 0.42, 38.44], [-8.46, 3.15, 38.43], [-8.46, 2.23, 37.14], [-7.14, 1.36, 37.13], [-7.16, 0.29, 36.07], [-8.46, 3.17, 35.92]], "largest_force_eV_per_A": 0.12}, "run_times": ["structure search with the learned potential PET-MAD and D3 (276 atoms): 1,262 s on 16 vCPUs (AMD EPYC).", "r²SCAN+rVV10 potentials and edges of a bulk crystal in our DFT code, 2 runs (2 to 5 atoms): 5 s each on 16 vCPUs (AMD EPYC).", "HSE06 band edges of a bulk crystal in our DFT code, 2 runs (2 to 5 atoms): 6 to 7 s each on 16 vCPUs (AMD EPYC).", "r²SCAN+rVV10 relaxation of a slab in our DFT code, 4 runs (100 to 276 atoms): 103 to 3,443 s each on 16 vCPUs (AMD EPYC, Intel Xeon).", "r²SCAN+rVV10 single point of a slab in our DFT code, 3 runs (100 to 276 atoms): 61 to 530 s each on 16 vCPUs (Intel Xeon)."]}